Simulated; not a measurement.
{"formula": "AgSbO(SeO3)2", "space_group": "Cmcm", "property": "orbital make-up of the electronic states", "method": {"name": "r²SCAN+rVV10, with Löwdin's projections of the states", "program": "our DFT code", "known_error": "In our tests on 61 crystals, our DFT code and VASP agreed within 0.05 eV on a centre and 1 point on a share nine times in ten, but another choice of orbitals often changes a share by 10 to 60% of itself, and typically moves a centre by 0.1 eV, or by 0.3 for an early metal's d and 0.7 for a metal's p."}, "notes": ["Our DFT code projects the states on free atoms' orbitals, made orthogonal by Löwdin's method, and our own script averages over energy, so counts and shares are approximate.", "A shell's centre is the mean energy of the middle 80% of its filled states, over all its element's atoms, and its marks are the means around their 10% and 90% points. Its count includes its share of the bonds, so a formally empty shell has one too.", "What a shell has below the lowest energy that is counted, as in the 2s bands of N, O and F, is left out, so its count can be short.", "Energies are from the valence-band top, and states are counted down to −12 eV, or −17 for Sb 5s. A shell may have gaps between its marks, so its centre is a mean and needn't be a level. Weight in a distant band can pull a mark far out, and the centre too.", "The shares of the highest filled and the lowest empty state are means over any states that are degenerate with them. Those within 0.3 eV can differ, since a flatter band nearby can outweigh that state.", "The rest of the states lies in shells that aren't named, such as most elements' outer s, or in no orbital, as between the atoms. Most metals' empty p shells aren't projected on, so their neighbours' counts and shares take in part of that weight.", "These states are calculated without spin–orbit coupling, which would split Sb 5p and Se 4p.", "The remaining notes are on the crystal's structure and ground state.", "r²SCAN+rVV10 puts Cu's and Ag's filled d levels too high, so such a compound's gap is typically 0.8 to 1.5 eV too narrow, and can close."], "structure": {"cell": {"a": 10.713, "b": 7.802, "c": 7.149}, "sites": [["Ag", "4a", 0, 0, 0], ["Sb", "4b", 0, 0.5, 0], ["Se", "8g", 0.2122, 0.2418, 0.25], ["O", "4c", 0, 0.5945, 0.25], ["O", "8g", 0.1516, 0.046, 0.25], ["O", "16h", 0.1305, 0.3252, 0.056]], "relaxed_in": "r²SCAN+rVV10", "starting_structure": "a guess, made by putting other elements into another crystal's structure, and relaxing or resizing it with learned potentials"}, "values": {"filled_shells": {"Ag 4d": {"electrons_per_atom": 9.9, "centre_eV": -1.42, "lower_mark_eV": -3.0, "upper_mark_eV": -0.4}, "Sb 5s": {"electrons_per_atom": 0.7, "centre_eV": -10.15, "lower_mark_eV": -13.0, "upper_mark_eV": -5.9}, "Sb 5p": {"electrons_per_atom": 1.0, "centre_eV": -6.58, "lower_mark_eV": -8.6, "upper_mark_eV": -3.6}, "Se 4p": {"electrons_per_atom": 2.0, "centre_eV": -5.95, "lower_mark_eV": -8.3, "upper_mark_eV": -2.2}, "O 2p": {"electrons_per_atom": 4.8, "centre_eV": -3.93, "lower_mark_eV": -7.3, "upper_mark_eV": -1.9}}, "shares_within_0.3_eV_of_the_valence_band_top_percent": {"Ag 4d": 61, "O 2p": 32, "Se 4p": 3, "the rest": 4}, "shares_within_0.3_eV_of_the_conduction_band_bottom_percent": {"Sb 5s": 29, "O 2p": 25, "Se 4p": 24, "Sb 5p": 4, "the rest": 18}, "shares_of_the_highest_filled_state_percent": {"Ag 4d": 53, "O 2p": 37, "Se 4p": 3, "the rest": 7}, "shares_of_the_lowest_empty_state_percent": {"Sb 5s": 30, "O 2p": 29, "Se 4p": 18, "Ag 4d": 1, "the rest": 21}}, "ground_state": {"method": "r²SCAN+rVV10", "program": "our DFT code", "energy_above_hull_meV_per_atom": 0, "magnetic_order": "none"}, "run_times": {"this_property": ["Our DFT code, r²SCAN+rVV10 single point with density of states (22 atoms, 4×4×4 k-mesh, 648-point k-mesh for the density of states): 38 s on 16 vCPUs (AMD EPYC)."]}}